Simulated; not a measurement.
{"formula": "La8RhIn3", "space_group": "P6_3mc", "property": "Bader charges", "method": {"name": "r²SCAN, with Bader's analysis of the density", "program": "our DFT code", "known_error": "In our tests on over 100 crystals, our DFT code's and VASP's mean charges of an element differed by 0.01 e in the median, and by about 0.3 e at most, in perchlorates, where our DFT code's match a calculation with all the electrons."}, "notes": ["Sites are numbered by element in the order of the structure's list, and are given only where an element's atoms differ by 0.05 e or more.", "A Bader charge is not an oxidation state: in a salt it's usually smaller, and in an alloy it also counts how the atoms share the space.", "Our own script averages the atoms' charges, and gives any maximum of the density on a bond between two like atoms of a non-metal or metalloid to those atoms.", "Electrons between the atoms, as in an electride, count as an atom's unless the density has a maximum there."], "values": {"mean_charges_e": {"La": 0.95, "Rh": -2.16, "In": -1.82}, "charges_of_unlike_sites_e": {"La1": 0.98, "La2": 1.07, "La3": 0.97, "La4": 0.88}, "mean_basin_volumes_Å3": {"La": 28.0, "Rh": 32.6, "In": 41.4}}, "structure": {"cell": {"a": 11.068, "c": 7.184}, "sites": [["La", "2a", 0, 0, 0], ["La", "2b", "1/3", "2/3", 0.1244], ["La", "6c", 0.1755, 0.8245, 0.7769], ["La", "6c", 0.4659, 0.5341, 0.5164], ["Rh", "2b", "1/3", "2/3", 0.7201], ["In", "6c", 0.1646, 0.8354, 0.2585]], "relaxed_in": "r²SCAN", "starting_structure": "a guess, made by putting other elements into another crystal's structure, and relaxing or resizing it with learned potentials"}, "ground_state": {"method": "r²SCAN", "program": "our DFT code", "energy_above_hull_meV_per_atom": 0, "magnetic_order": "none"}, "run_times": {"this_property": ["Our DFT code, r²SCAN single point with Bader charges (24 atoms, 175 k-points): 34 s on 16 vCPUs (AMD EPYC)."]}}